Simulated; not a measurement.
{"material": "P4/nmm BiOBr(001) on I4/mcm SrS₂(001)", "family": "junctions of semiconductors and insulators", "design": {"substrate": "SrS2", "film": "BiOBr", "fit": 1}, "method": "One abrupt interface between two stoichiometric slabs in vacuum, at 0 K, with the film strained to the substrate. Indices are on the axes of each space group's standard setting. Each crystal was relaxed beforehand in r²SCAN+rVV10 in VASP. The learned potential PET-MAD ranked its faces and endings, and with D3 chose the arrangement, and but for magnetic metals and some other magnets set the film's thinning and inner displacements and each slab's far face, which DFT holds as they are. r²SCAN+rVV10 in our DFT code (PAW, 480 eV, dipole correction) relaxed up to 6 Å on each side of the interface, and the same atoms of each slab alone, for up to three pairs of endings. The values are those of the pair with the highest work of separation less the cost of its two cuts, which is the potential's less what the bare slabs gain in DFT. Band edges are those of the unstrained bulk crystals in HSE06, plus any spin–orbit shift, lined up by the atoms' potentials in each slab's middle, and followed to the interface along any field there. The spin–orbit shifts of BiOBr are HSE06's own, on that build. They're how far the whole zone's edges move, against the mean potential, when the coupling is turned on. The spin–orbit shifts of SrS₂ are from r²SCAN in VASP.", "check_against_measurements": {"summary": "The valence offsets were compared with published measurements on 103 pairs, whatever face was measured, and the conduction offsets on 40, many of them derived from measured gaps. They were 0.91 and 0.93 eV off (root mean square). Half of the valence offsets were within 0.38 eV, but 19 missed by over 1 eV, and the worst by 3.9 eV. Sorted afterwards, those with a face that is said to be made neutral by a partly filled plane, or with a warning of a field, did no better than predicting no change, and those with a gap of over 6 eV were about 1.2 eV off. The work and the dipole are unchecked. About a fifth of the library was added after this comparison: most of its magnets, ordered alloys and semimetals, every crystal of over 24 atoms, and those with Pr, Nd or a noble gas.", "properties": {"valence offset": {"bar": "missed, with a mean error in a change of 0.92 eV, against a bar of 0.35 and 1.76 for predicting no change", "least_change_taken_as_resolved": "0.95 eV"}, "conduction offset": {"bar": "missed, with a mean error in a change of 0.70 eV, against a bar of 0.35 and 1.42 for predicting no change", "least_change_taken_as_resolved": "0.95 eV"}}}, "known_limit": "Our DFT code often warns that a k-mesh, which is shifted off Γ, lacks the crystal's symmetry. For 107 bulk crystals with that warning, the HSE06 gaps were within 0.1 eV of VASP's. Its effect on the slabs is untested.", "warnings": ["Nothing tests how far the two crystals would react in time, or whether this interface could be grown. Other faces, endings or oxygen contents can give very different values."], "caution": "Some of these results are doubtful; see the notes after them.", "substrate": {"formula": "SrS2", "space_group": "I4/mcm", "lattice_lengths_A": [6.103, 6.103, 7.635], "face": "(001)", "cells_in_the_ending": 1, "outer_planes_before_relaxing": "S₂, Sr₂ at 1.9 Å (the cut goes through a plane of S₄, and leaves it partly filled, with S₂)", "on_the_relaxed_bare_face": "each element's outermost atom lies at a depth of 0.0 Å for S and 1.5 Å for Sr", "hse06_gap_eV": 2.35, "r2scan_rvv10_gap_without_spin_orbit_coupling_eV": 1.68, "spin_orbit_coupling_included": true, "bare_ionisation_energy_eV": 5.5, "bare_electron_affinity_eV": 3.15}, "film": {"formula": "BiOBr", "space_group": "P4/nmm", "lattice_lengths_A": [3.926, 3.926, 8.146], "face": "(001)", "cells_in_the_ending": 1, "outer_planes_before_relaxing": "Br, Bi at 1.5 Å, O₂ at 2.8 Å", "on_the_relaxed_bare_face": "each element's outermost atom lies at a depth of 0.0 Å for Br, 1.6 Å for Bi and 2.9 Å for O", "note": "The lattice lengths are the unstrained crystal's, and the bare levels the strained film's.", "hse06_gap_eV": 2.68, "r2scan_rvv10_gap_without_spin_orbit_coupling_eV": 2.52, "spin_orbit_coupling_included": true, "bare_ionisation_energy_eV": 7.75, "bare_electron_affinity_eV": 5.07}, "fit": "5 cells of BiOBr(001) on 2 of SrS₂(001), with [2-10] along [1-10], in 74.5 Å² and 150 atoms; the film is strained by −1.7% and −1.7% in the plane and +2.8% along its normal", "values": {"valence_offset_eV": -2.36, "conduction_offset_eV": -2.03, "work_of_separation_J_per_m2": 0.23, "shortest_distance_across_A": 3.39, "interface_dipole_eV": -0.11, "alignment": "staggered (type II), with the lower conduction edge in BiOBr and the higher valence edge in SrS₂"}, "standard_errors": {}, "definitions": {"valence_offset_eV": "The film's valence edge less the substrate's.", "conduction_offset_eV": "The film's conduction edge less the substrate's.", "work_of_separation_J_per_m2": "The energy to part the interface into two relaxed slabs, with the film still strained.", "shortest_distance_across_A": "The shortest distance between an atom of the substrate and one of the film.", "interface_dipole_eV": "How far joining raises the film's levels against the substrate's, from where a common vacuum level puts them."}, "search": ["the learned potential PET-MAD, with D3's dispersion, relaxed 32 placings, and has a work of separation of 0.25 J/m² for this one", "SrS₂ ends, before relaxing and in one cell of its face, in S₂, Sr₂ at 1.9 Å (the cut goes through a plane of S₄, and leaves it partly filled, with S₂)", "BiOBr ends, before relaxing and in one cell of its face, in Br, Bi at 1.5 Å, O₂ at 2.8 Å"], "other_endings": [], "bonding": "shortest distance across 3.39 Å (Br–S, the film's atom first); contacts within 1.17 times their covalent radii and 0.7 Å of both atoms' shortest: none", "structure": {"cell_A": [[6.103, 6.103, 0.0], [-6.103, 6.103, 0.0], [0.0, 0.0, 57.6]], "symbols": "S S Sr Sr S S S S Sr Sr S S S S Sr Sr S S S S Sr Sr S S S S Sr Sr S S S S Sr Sr S S S S Sr Sr S S S S Sr Sr S S S S Sr Sr S S S S Sr Sr S S Br Bi O O Bi Br Br Bi O O Bi Br Br Bi O O Bi Br Br Bi O O Bi Br Br Bi O O Bi Br Br Bi O O Bi Br Br Bi O O Bi Br Br Bi O O Bi Br Br Bi O O Bi Br Br Bi O O Bi Br Br Bi O O Bi Br Br Bi O O Bi Br Br Bi O O Bi Br Br Bi O O Bi Br Br Bi O O Bi Br", "substrate_atoms": 60, "positions_from_the_learned_potential_A": [[-3.79, 6.85, 7.05], [3.79, 5.36, 7.05], [0.0, 6.1, 8.67], [-3.05, 9.16, 8.68], [-0.74, 9.9, 10.53], [0.74, 2.31, 10.52], [2.3, 5.36, 10.63], [-2.3, 6.85, 10.63], [-3.05, 9.15, 12.5], [0.0, 0.0, 12.5], [-3.79, 6.85, 14.41], [3.79, 5.36, 14.41], [-0.74, 8.41, 14.41], [0.74, 3.79, 14.41], [0.0, 0.0, 16.31], [-3.05, 9.15, 16.31], [-0.74, 9.9, 18.22], [0.74, 2.31, 18.22], [2.31, 5.36, 18.22], [-2.31, 6.85, 18.22], [-3.05, 9.15, 20.13], [0.0, 0.0, 20.13], [-3.76, 6.85, 21.85], [3.79, 5.38, 21.83], [-0.8, 8.47, 22.21], [0.71, 3.84, 22.22], [-5.52, 6.19, 24.1], [3.12, 3.63, 24.1], [2.04, 6.2, 25.46], [-2.89, 7.15, 25.43], [2.32, 6.85, 7.05], [-2.32, 5.36, 7.05], [0.0, 12.2, 8.67], [-3.05, 3.05, 8.68], [-0.74, 3.8, 10.53], [0.74, 8.41, 10.52], [-3.8, 5.36, 10.63], [3.8, 6.85, 10.63], [3.05, 9.15, 12.5], [0.0, 6.1, 12.5], [2.31, 6.85, 14.41], [-2.31, 5.36, 14.41], [-0.74, 2.31, 14.41], [0.74, 9.9, 14.41], [0.0, 6.1, 16.31], [-3.05, 3.05, 16.31], [-0.74, 3.79, 18.22], [0.74, 8.41, 18.22], [-3.79, 5.36, 18.22], [3.79, 6.85, 18.22], [-3.05, 3.05, 20.13], [0.0, 6.1, 20.13], [2.29, 6.84, 21.85], [-2.31, 5.34, 21.86], [-0.69, 2.25, 22.22], [0.79, 9.87, 22.21], [-0.52, 6.05, 24.08], [3.02, 8.62, 24.08], [-3.15, 5.08, 25.45], [4.12, 6.07, 25.42], [0.06, 3.06, 50.55], [2.5, 4.27, 48.93], [0.67, 4.88, 47.66], [1.89, 2.44, 47.66], [0.06, 3.06, 46.39], [2.5, 4.27, 44.82], [0.07, 3.06, 42.17], [2.51, 4.27, 40.58], [0.67, 4.88, 39.31], [1.89, 2.44, 39.31], [0.06, 3.05, 38.04], [2.5, 4.27, 36.45], [0.07, 3.06, 33.8], [2.51, 4.29, 32.24], [0.68, 4.89, 30.97], [1.9, 2.44, 30.97], [0.06, 3.06, 29.72], [2.52, 4.15, 28.11], [-2.38, 7.94, 50.55], [0.06, 9.15, 48.93], [-1.77, 9.77, 47.66], [-0.55, 7.32, 47.66], [-2.38, 7.94, 46.39], [0.06, 9.15, 44.82], [-2.38, 7.94, 42.17], [0.06, 9.16, 40.58], [-1.77, 9.77, 39.31], [-0.55, 7.33, 39.31], [-2.38, 7.94, 38.04], [0.06, 9.15, 36.45], [-2.38, 7.94, 33.8], [0.06, 9.16, 32.24], [-1.76, 9.75, 30.95], [-0.53, 7.33, 30.95], [-2.38, 7.94, 29.7], [0.06, 9.16, 27.97], [4.94, 5.5, 50.55], [-4.82, 6.71, 48.93], [-0.55, 1.22, 47.66], [0.67, 10.99, 47.66], [4.94, 5.5, 46.39], [-4.82, 6.71, 44.82], [4.95, 5.5, 42.17], [-4.82, 6.72, 40.58], [-0.55, 1.22, 39.31], [0.67, 10.99, 39.31], [4.94, 5.5, 38.04], [-4.82, 6.71, 36.45], [4.95, 5.5, 33.8], [-4.81, 6.72, 32.24], [-0.56, 1.22, 30.97], [0.66, 10.99, 30.95], [4.95, 5.5, 29.7], [-4.95, 6.73, 28.11], [-3.6, 4.28, 50.55], [-1.16, 5.49, 48.93], [-2.99, 6.1, 47.66], [-1.77, 3.66, 47.66], [-3.6, 4.28, 46.39], [-1.16, 5.49, 44.82], [-3.6, 4.28, 42.17], [-1.16, 5.49, 40.58], [-2.99, 6.1, 39.31], [-1.77, 3.66, 39.31], [-3.6, 4.28, 38.04], [-1.16, 5.49, 36.45], [-3.6, 4.28, 33.8], [-1.16, 5.5, 32.24], [-2.99, 6.11, 30.97], [-1.78, 3.68, 30.97], [-3.6, 4.27, 29.7], [-1.02, 5.5, 28.1], [1.28, 6.72, 50.55], [3.72, 7.93, 48.93], [1.89, 8.55, 47.66], [3.11, 6.1, 47.66], [1.28, 6.72, 46.39], [3.73, 7.93, 44.82], [1.29, 6.72, 42.17], [3.73, 7.94, 40.58], [1.89, 8.55, 39.31], [3.12, 6.11, 39.31], [1.28, 6.72, 38.04], [3.73, 7.93, 36.45], [1.29, 6.72, 33.8], [3.72, 7.94, 32.24], [1.89, 8.57, 30.95], [3.12, 6.11, 30.97], [1.28, 6.72, 29.7], [3.72, 8.07, 28.12]], "relaxed_positions_A": [[-3.79, 6.85, 7.05], [3.79, 5.36, 7.05], [0.0, 6.1, 8.67], [-3.05, 9.16, 8.68], [-0.74, 9.9, 10.53], [0.74, 2.31, 10.52], [2.3, 5.36, 10.63], [-2.3, 6.85, 10.63], [-3.05, 9.15, 12.5], [0.0, 0.0, 12.5], [-3.79, 6.85, 14.41], [3.79, 5.36, 14.41], [-0.74, 8.41, 14.41], [0.74, 3.79, 14.41], [0.0, 0.0, 16.31], [-3.05, 9.15, 16.31], [-0.74, 9.9, 18.22], [0.74, 2.31, 18.22], [2.31, 5.36, 18.22], [-2.31, 6.85, 18.22], [-3.05, 9.15, 20.13], [0.0, 0.0, 20.13], [-3.76, 6.86, 21.86], [3.8, 5.39, 21.84], [-0.81, 8.48, 22.22], [0.7, 3.86, 22.23], [-5.52, 6.15, 24.08], [3.1, 3.62, 24.06], [2.04, 6.22, 25.5], [-2.91, 7.15, 25.47], [2.32, 6.85, 7.05], [-2.32, 5.36, 7.05], [0.0, 12.2, 8.67], [-3.05, 3.05, 8.68], [-0.74, 3.8, 10.53], [0.74, 8.41, 10.52], [-3.8, 5.36, 10.63], [3.8, 6.85, 10.63], [3.05, 9.15, 12.5], [0.0, 6.1, 12.5], [2.31, 6.85, 14.41], [-2.31, 5.36, 14.41], [-0.74, 2.31, 14.41], [0.74, 9.9, 14.41], [0.0, 6.1, 16.31], [-3.05, 3.05, 16.31], [-0.74, 3.79, 18.22], [0.74, 8.41, 18.22], [-3.79, 5.36, 18.22], [3.79, 6.85, 18.22], [-3.05, 3.05, 20.13], [0.0, 6.1, 20.13], [2.28, 6.84, 21.85], [-2.32, 5.33, 21.87], [-0.67, 2.23, 22.23], [0.81, 9.86, 22.23], [-0.52, 6.08, 24.06], [3.05, 8.62, 24.05], [-3.13, 5.08, 25.48], [4.12, 6.03, 25.47], [0.06, 3.06, 50.58], [2.49, 4.28, 48.96], [0.66, 4.89, 47.7], [1.89, 2.45, 47.7], [0.05, 3.06, 46.43], [2.5, 4.28, 44.86], [0.06, 3.06, 42.21], [2.5, 4.28, 40.62], [0.67, 4.89, 39.35], [1.89, 2.45, 39.35], [0.06, 3.06, 38.07], [2.5, 4.28, 36.48], [0.06, 3.06, 33.84], [2.5, 4.29, 32.26], [0.68, 4.9, 30.99], [1.9, 2.44, 30.99], [0.06, 3.06, 29.74], [2.5, 4.17, 28.14], [-2.39, 7.94, 50.58], [0.05, 9.16, 48.96], [-1.78, 9.77, 47.7], [-0.55, 7.33, 47.7], [-2.39, 7.94, 46.43], [0.06, 9.16, 44.86], [-2.38, 7.94, 42.21], [0.06, 9.16, 40.62], [-1.77, 9.77, 39.35], [-0.55, 7.33, 39.35], [-2.38, 7.94, 38.07], [0.06, 9.16, 36.48], [-2.38, 7.94, 33.84], [0.06, 9.16, 32.24], [-1.77, 9.76, 30.97], [-0.53, 7.33, 30.97], [-2.39, 7.95, 29.72], [0.06, 9.16, 28.04], [4.94, 5.5, 50.58], [-4.83, 6.72, 48.96], [-0.56, 1.23, 47.7], [0.67, 10.99, 47.7], [4.94, 5.5, 46.43], [-4.82, 6.72, 44.86], [4.94, 5.5, 42.21], [-4.82, 6.72, 40.62], [-0.55, 1.23, 39.35], [0.67, 10.99, 39.35], [4.94, 5.5, 38.07], [-4.82, 6.72, 36.48], [4.94, 5.5, 33.84], [-4.82, 6.72, 32.26], [-0.56, 1.22, 31.0], [0.65, 10.99, 30.97], [4.95, 5.51, 29.72], [-4.94, 6.73, 28.15], [-3.61, 4.28, 50.58], [-1.17, 5.5, 48.96], [-3.0, 6.11, 47.7], [-1.78, 3.67, 47.7], [-3.61, 4.28, 46.43], [-1.16, 5.5, 44.86], [-3.6, 4.28, 42.21], [-1.16, 5.5, 40.62], [-2.99, 6.11, 39.35], [-1.77, 3.67, 39.35], [-3.6, 4.28, 38.07], [-1.16, 5.5, 36.48], [-3.6, 4.28, 33.84], [-1.16, 5.5, 32.26], [-2.99, 6.11, 30.99], [-1.78, 3.68, 30.99], [-3.6, 4.28, 29.72], [-1.05, 5.5, 28.14], [1.28, 6.72, 50.58], [3.71, 7.94, 48.96], [1.89, 8.55, 47.7], [3.11, 6.11, 47.7], [1.27, 6.72, 46.43], [3.72, 7.94, 44.86], [1.28, 6.72, 42.21], [3.72, 7.94, 40.62], [1.89, 8.55, 39.35], [3.11, 6.11, 39.35], [1.28, 6.72, 38.07], [3.72, 7.94, 36.48], [1.28, 6.72, 33.84], [3.72, 7.94, 32.26], [1.89, 8.57, 30.97], [3.11, 6.11, 30.99], [1.28, 6.72, 29.71], [3.72, 8.06, 28.15]], "largest_force_eV_per_A": 0.06}, "notes_on_the_results": {"warnings": ["SrS₂'s bare levels, and so the dipole, are those of its partly filled plane, and may be far from a real surface's. So may the line-up, where the crystals hardly bond.", "The comparison with measurements had no search of the whole zone, and took every spin–orbit shift from r²SCAN, so it doesn't test how the edges of BiOBr are found here."]}, "run_times": ["structure search with the learned potential PET-MAD and D3 (150 atoms): 236 s on 16 vCPUs (Intel Xeon).", "r²SCAN+rVV10 potentials and edges of a bulk crystal in our DFT code, 2 runs (6 atoms): 5 to 6 s each on 16 vCPUs (AMD EPYC).", "HSE06 band edges of a bulk crystal in our DFT code, 2 runs (6 atoms): 8 to 10 s each on 16 vCPUs (AMD EPYC).", "r²SCAN+rVV10 relaxation of a slab in our DFT code, 3 runs (60 to 150 atoms): 69 to 322 s each on 16 vCPUs (Intel Xeon).", "r²SCAN+rVV10 single point of a slab in our DFT code (150 atoms): 252 s on 60 vCPUs (Intel Xeon).", "r²SCAN+rVV10 single point of a slab in our DFT code, 2 runs (60 to 90 atoms): 82 to 134 s each on 16 vCPUs (Intel Xeon).", "HSE06 band edges of SrS₂, at listed points and over the zone, in our DFT code (6 atoms): 15 s on 16 vCPUs (Intel Xeon).", "HSE06 band edges of BiOBr, at listed points and over the zone, in our DFT code (6 atoms): 13 s on 16 vCPUs (AMD EPYC).", "HSE06 band edges of BiOBr over the zone, without and with spin–orbit coupling, each started from r²SCAN, in our DFT code (6 atoms): 175 s on 16 vCPUs (Intel Xeon)."]}